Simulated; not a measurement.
{"series": "On fluorinated anatase TiO₂(101), with 10.3 F per nm², one Ti atom takes one NH₃ after another", "what_changes": "their number", "about": "These values are gathered from the members' own records, and the series may have further members that aren't given here. A pair of members is compared in the methods that have both. The methods disagree on it if two put it in opposite orders, each by more than any stated margin, and it's otherwise too close to tell if one is within that margin. Signs are counted likewise. A percentage is null where the mean size is within the margin. Agreement between methods doesn't show that they're right.", "quantities": [{"quantity": "the energy to take up the last ligand, in eV", "methods_and_checks": ["A model of a step in thermal atomic layer etching. Materials and reagents are varied systematically, so this pair needn't be a known or workable etch. Each value is the energy of its equation's right side less the left, so a large positive one is a very unfavourable step. What isn't in square brackets is a gas. Each gas is the one written molecule, though some would condense or form dimers, as those of Al and Ga do strongly. Plane-wave PAW DFT, with no zero-point terms. Learned potentials proposed the structures, r²SCAN+rVV10 converged them, and any other method is a single point on those. RPBE has no dispersion term, so can put a state that dispersion binds, as it does a large adsorbed molecule, far too high. This sort of step hasn't been checked against measurements on surfaces. With two or more ligands on the atom, one search alone can miss a far lower form. "], "members": [{"member": "1", "note": "[surface] + NH₃ → [Ti with 1 NH₃].", "r²SCAN+rVV10": -0.77, "HSE06-D3(BJ)": -0.65, "rev-vdW-DF2": -0.66, "RPBE": -0.1, "ωB97M-V": -0.7}, {"member": "2", "note": "[Ti with 1 NH₃] + NH₃ → [Ti with 2 NH₃].", "r²SCAN+rVV10": -0.77, "HSE06-D3(BJ)": -0.67, "rev-vdW-DF2": -0.69, "RPBE": -0.31, "ωB97M-V": -0.71}], "agreement": {"margin": 0.03, "all methods but RPBE": {"on_each_member's_sign": {"agree": 2, "disagree": 0}, "on_each_pair's_order": {"agree": 0, "disagree": 0, "too_close_to_tell": 1}}, "all methods": {"on_each_member's_sign": {"agree": 2, "disagree": 0}, "on_each_pair's_order": {"agree": 0, "disagree": 0, "too_close_to_tell": 1}}, "HSE06-D3(BJ) against r²SCAN+rVV10": {"on_each_member's_sign": {"agree": 2, "disagree": 0}, "on_each_pair's_order": {"agree": 0, "disagree": 0, "too_close_to_tell": 1}, "mean_difference": 0.11, "mean_absolute_difference_as_percent_of_the_mean_size": 14.3, "mean_absolute_difference_in_changes_between_members_as_percent_of_their_mean_size": null}, "rev-vdW-DF2 against r²SCAN+rVV10": {"on_each_member's_sign": {"agree": 2, "disagree": 0}, "on_each_pair's_order": {"agree": 0, "disagree": 0, "too_close_to_tell": 1}, "mean_difference": 0.095, "mean_absolute_difference_as_percent_of_the_mean_size": 12.3, "mean_absolute_difference_in_changes_between_members_as_percent_of_their_mean_size": null}, "ωB97M-V against r²SCAN+rVV10": {"on_each_member's_sign": {"agree": 2, "disagree": 0}, "on_each_pair's_order": {"agree": 0, "disagree": 0, "too_close_to_tell": 1}, "mean_difference": 0.065, "mean_absolute_difference_as_percent_of_the_mean_size": 8.4, "mean_absolute_difference_in_changes_between_members_as_percent_of_their_mean_size": null}, "RPBE against r²SCAN+rVV10": {"on_each_member's_sign": {"agree": 2, "disagree": 0}, "on_each_pair's_order": {"agree": 0, "disagree": 0, "too_close_to_tell": 1}, "mean_difference": 0.565, "mean_absolute_difference_as_percent_of_the_mean_size": 73.4, "mean_absolute_difference_in_changes_between_members_as_percent_of_their_mean_size": null}}}, {"quantity": "the energy for the atom to leave with its ligands, in eV", "methods_and_checks": ["A model of a step in thermal atomic layer etching. Materials and reagents are varied systematically, so this pair needn't be a known or workable etch. Each value is the energy of its equation's right side less the left, so a large positive one is a very unfavourable step. What isn't in square brackets is a gas. Each gas is the one written molecule, though some would condense or form dimers, as those of Al and Ga do strongly. Plane-wave PAW DFT, with no zero-point terms. Learned potentials proposed the structures, r²SCAN+rVV10 converged them, and any other method is a single point on those. RPBE has no dispersion term, so can put a state that dispersion binds, as it does a large adsorbed molecule, far too high. This sort of step hasn't been checked against measurements on surfaces. With two or more ligands on the atom, one search alone can miss a far lower form. "], "members": [{"member": "1", "note": "[Ti with 1 NH₃] → [vacancy] + TiF₄(NH₃). Around the vacancy, 1 of the surface's own O has changed site. That state's energy includes this, on which the methods can differ much.", "r²SCAN+rVV10": 3.38, "HSE06-D3(BJ)": 3.36, "rev-vdW-DF2": 2.69, "RPBE": 0.72, "ωB97M-V": 3.33}, {"member": "2", "note": "[Ti with 2 NH₃] → [vacancy] + TiF₄(NH₃)₂. Around the vacancy, 1 of the surface's own O has changed site. That state's energy includes this, on which the methods can differ much.", "r²SCAN+rVV10": 3.47, "HSE06-D3(BJ)": 3.43, "rev-vdW-DF2": 2.82, "RPBE": 0.78, "ωB97M-V": 3.39}], "agreement": {"margin": 0.03, "all methods but RPBE": {"on_each_member's_sign": {"agree": 2, "disagree": 0}, "on_each_pair's_order": {"agree": 1, "disagree": 0}}, "all methods": {"on_each_member's_sign": {"agree": 2, "disagree": 0}, "on_each_pair's_order": {"agree": 1, "disagree": 0}}, "HSE06-D3(BJ) against r²SCAN+rVV10": {"on_each_member's_sign": {"agree": 2, "disagree": 0}, "on_each_pair's_order": {"agree": 1, "disagree": 0}, "mean_difference": -0.03, "mean_absolute_difference_as_percent_of_the_mean_size": 0.9, "mean_absolute_difference_in_changes_between_members_as_percent_of_their_mean_size": 22.2}, "rev-vdW-DF2 against r²SCAN+rVV10": {"on_each_member's_sign": {"agree": 2, "disagree": 0}, "on_each_pair's_order": {"agree": 1, "disagree": 0}, "mean_difference": -0.67, "mean_absolute_difference_as_percent_of_the_mean_size": 19.6, "mean_absolute_difference_in_changes_between_members_as_percent_of_their_mean_size": 44.4}, "ωB97M-V against r²SCAN+rVV10": {"on_each_member's_sign": {"agree": 2, "disagree": 0}, "on_each_pair's_order": {"agree": 1, "disagree": 0}, "mean_difference": -0.065, "mean_absolute_difference_as_percent_of_the_mean_size": 1.9, "mean_absolute_difference_in_changes_between_members_as_percent_of_their_mean_size": 33.3}, "RPBE against r²SCAN+rVV10": {"on_each_member's_sign": {"agree": 2, "disagree": 0}, "on_each_pair's_order": {"agree": 1, "disagree": 0}, "mean_difference": -2.68, "mean_absolute_difference_as_percent_of_the_mean_size": 78.1, "mean_absolute_difference_in_changes_between_members_as_percent_of_their_mean_size": 33.3}}}, {"quantity": "the energy of the whole removal from this site, in eV", "methods_and_checks": ["A model of a step in thermal atomic layer etching. Materials and reagents are varied systematically, so this pair needn't be a known or workable etch. Each value is the energy of its equation's right side less the left, so a large positive one is a very unfavourable step. What isn't in square brackets is a gas. Each gas is the one written molecule, though some would condense or form dimers, as those of Al and Ga do strongly. Plane-wave PAW DFT, with no zero-point terms. Learned potentials proposed the structures, r²SCAN+rVV10 converged them, and any other method is a single point on those. RPBE has no dispersion term, so can put a state that dispersion binds, as it does a large adsorbed molecule, far too high. This sort of step hasn't been checked against measurements on surfaces. With two or more ligands on the atom, one search alone can miss a far lower form. "], "members": [{"member": "1", "note": "[surface] + NH₃ → [vacancy] + TiF₄(NH₃). Around the vacancy, 1 of the surface's own O has changed site. That state's energy includes this, on which the methods can differ much.", "r²SCAN+rVV10": 2.61, "HSE06-D3(BJ)": 2.71, "rev-vdW-DF2": 2.02, "RPBE": 0.62, "ωB97M-V": 2.63}, {"member": "2", "note": "[surface] + 2 NH₃ → [vacancy] + TiF₄(NH₃)₂. Around the vacancy, 1 of the surface's own O has changed site. That state's energy includes this, on which the methods can differ much.", "r²SCAN+rVV10": 1.92, "HSE06-D3(BJ)": 2.11, "rev-vdW-DF2": 1.47, "RPBE": 0.37, "ωB97M-V": 1.98}], "agreement": {"margin": 0.03, "all methods but RPBE": {"on_each_member's_sign": {"agree": 2, "disagree": 0}, "on_each_pair's_order": {"agree": 1, "disagree": 0}}, "all methods": {"on_each_member's_sign": {"agree": 2, "disagree": 0}, "on_each_pair's_order": {"agree": 1, "disagree": 0}}, "HSE06-D3(BJ) against r²SCAN+rVV10": {"on_each_member's_sign": {"agree": 2, "disagree": 0}, "on_each_pair's_order": {"agree": 1, "disagree": 0}, "mean_difference": 0.145, "mean_absolute_difference_as_percent_of_the_mean_size": 6.4, "mean_absolute_difference_in_changes_between_members_as_percent_of_their_mean_size": 13.0}, "rev-vdW-DF2 against r²SCAN+rVV10": {"on_each_member's_sign": {"agree": 2, "disagree": 0}, "on_each_pair's_order": {"agree": 1, "disagree": 0}, "mean_difference": -0.52, "mean_absolute_difference_as_percent_of_the_mean_size": 23.0, "mean_absolute_difference_in_changes_between_members_as_percent_of_their_mean_size": 20.3}, "ωB97M-V against r²SCAN+rVV10": {"on_each_member's_sign": {"agree": 2, "disagree": 0}, "on_each_pair's_order": {"agree": 1, "disagree": 0}, "mean_difference": 0.04, "mean_absolute_difference_as_percent_of_the_mean_size": 1.8, "mean_absolute_difference_in_changes_between_members_as_percent_of_their_mean_size": 5.8}, "RPBE against r²SCAN+rVV10": {"on_each_member's_sign": {"agree": 2, "disagree": 0}, "on_each_pair's_order": {"agree": 1, "disagree": 0}, "mean_difference": -1.77, "mean_absolute_difference_as_percent_of_the_mean_size": 78.1, "mean_absolute_difference_in_changes_between_members_as_percent_of_their_mean_size": 63.8}}}]}